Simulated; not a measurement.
{"formula": "CsAtCl2", "space_group": "R-3m", "property": "Bader charges", "method": {"name": "r²SCAN+rVV10, with Bader's analysis of the density", "program": "our DFT code", "known_error": "In our tests on over 100 crystals, our DFT code's and VASP's mean charges of an element differed by 0.01 e in the median, and by about 0.3 e at most, in perchlorates, where our DFT code's match a calculation with all the electrons."}, "notes": ["A Bader charge is not an oxidation state: in a salt it's usually smaller, and in an alloy it also counts how the atoms share the space.", "Our own script averages the atoms' charges, and gives any maximum of the density on a bond between two like atoms of a non-metal or metalloid to those atoms.", "The values leave out spin–orbit coupling.", "The remaining notes are on the crystal's structure and ground state.", "Nearly all the compounds of At from which the hull is built are copies of like elements' compounds, so a missing competing phase is likelier than usual.", "Spin–orbit coupling, left out unless a result names it, is strong in At. In our r²SCAN tests it raised four astatides' formation energies by 0.2 eV per At atom, lowered KAtF₄'s by as much, and narrowed the astatides' gaps by up to 0.9 eV.", "The gap of a halide in r²SCAN+rVV10 is typically 25 to 35% too narrow, by our tests.", "With spin–orbit coupling a gap in r²SCAN+rVV10 is usually too narrow, so it needn't be nearer the real one than the gap without."], "structure": {"cell": {"a": 6.262, "c": 12.525}, "sites": [["Cs", "3a", 0, 0, 0], ["At", "3b", 0, 0, 0.5], ["Cl", "6c", 0, 0, 0.2902]], "relaxed_in": "r²SCAN+rVV10", "starting_structure": "a guess, made by putting other elements into another crystal's structure, with its cell estimated from like compounds, by learned potentials and a fit to DFT's volumes"}, "values": {"mean_charges_e": {"Cs": 0.86, "At": 0.4, "Cl": -0.63}, "mean_basin_volumes_Å3": {"Cs": 37.2, "At": 41.8, "Cl": 31.4}}, "ground_state": {"method": "r²SCAN+rVV10", "program": "our DFT code", "energy_above_hull_meV_per_atom": 0, "magnetic_order": "none"}, "run_times": {"this_property": ["Our DFT code, r²SCAN+rVV10 single point with Bader charges (4 atoms, 7×7×7 k-mesh): 11 s on 4 vCPUs (Intel Xeon)."]}}